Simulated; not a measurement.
{"formula": "K3OAt", "space_group": "Pm-3m", "property": "Bader charges", "method": {"name": "r²SCAN+rVV10, with Bader's analysis of the density", "program": "our DFT code", "known_error": "In our tests on over 100 crystals, our DFT code's and VASP's mean charges of an element differed by 0.01 e in the median, and by about 0.3 e at most, in perchlorates, where our DFT code's match a calculation with all the electrons."}, "notes": ["A Bader charge is not an oxidation state: in a salt it's usually smaller, and in an alloy it also counts how the atoms share the space.", "Our own script averages the atoms' charges, and gives any maximum of the density on a bond between two like atoms of a non-metal or metalloid to those atoms.", "The values leave out spin–orbit coupling.", "The remaining notes are on the crystal's structure and ground state.", "Nearly all the compounds of At from which the hull is built are copies of like elements' compounds, so a missing competing phase is likelier than usual.", "Spin–orbit coupling, left out unless a result names it, is strong in At. In our r²SCAN tests it raised four astatides' formation energies by 0.2 eV per At atom, lowered KAtF₄'s by as much, and narrowed the astatides' gaps by up to 0.9 eV.", "The gap in r²SCAN+rVV10 is typically 20 to 30% too narrow, by our tests."], "values": {"mean_charges_e": {"K": 0.78, "O": -1.53, "At": -0.8}, "mean_basin_volumes_Å3": {"K": 22.0, "O": 22.4, "At": 60.7}}, "structure": {"cell": {"a": 5.301}, "sites": [["K", "3c", 0, 0.5, 0.5], ["O", "1b", 0.5, 0.5, 0.5], ["At", "1a", 0, 0, 0]], "relaxed_in": "r²SCAN+rVV10", "starting_structure": "a guess, made by putting other elements into another crystal's structure, with its cell estimated from like compounds, by learned potentials and a fit to DFT's volumes"}, "ground_state": {"method": "r²SCAN+rVV10", "program": "our DFT code", "energy_above_hull_meV_per_atom": 0, "magnetic_order": "none"}, "run_times": {"this_property": ["Our DFT code, r²SCAN+rVV10 single point with Bader charges (5 atoms, 256 k-points): 16 s on 4 vCPUs (Intel Xeon)."]}}